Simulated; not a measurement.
{"material": "amorphous Si₅₀Al₂₆Y₂₄ oxynitride with 31% N", "family": "silicate, aluminate and oxynitride glasses", "design": {"Al": 26, "Mg": 0, "Sr": 0, "La": 0, "Y": 24, "Sc": 0, "Ta": 0, "Ti": 0, "nitrogen": 31}, "nominal_atomic_percent": {"Si": 19.88, "Al": 10.34, "Y": 9.54, "O": 41.57, "N": 18.68}, "method": "One small cell of this glass, which a learned potential quenched from the melt. r²SCAN in the DFT code relaxed the atoms without spin, in a cell whose volume the potential had set, and HSE06 was run on the result. A gap lies between a cell's highest filled and lowest empty levels at Γ, so tail and defect states count. The formation energy is from the elements' crystals and O₂ and N₂ molecules, with no correction. The quench is many orders of magnitude faster than any real melt's, and the glass has no hydrogen or pores, so a deposited film may be denser or lighter. This composition may crystallise, unmix or lose nitrogen when it is really melted.", "check_against_measurements": "None of these values has been checked against measurements.", "atoms_in_the_cell": {"Al": 8, "N": 14, "O": 33, "Si": 15, "Y": 8}, "shows_crystalline_order": false, "formation_energy_ev_per_atom": -2.604, "r2scan_gap_ev": 3.605, "hse06_gap_ev": 4.496, "relaxation": {"converged": true, "steps": 8, "energy_change_ev": -0.12, "largest_force_left_ev_per_angstrom": 0.017}, "structure_from_the_learned_potential": {"cubic_cell_side_angstrom": 9.938, "positions_angstrom": {"Al": [[5.021, 2.143, 1.66], [0.341, 4.677, 1.487], [9.123, 0.179, 0.909], [2.93, 6.455, 1.724], [9.168, 7.254, 0.069], [1.878, 5.338, 8.939], [4.504, 6.618, 8.761], [4.982, 7.891, 6.063]], "N": [[8.491, 8.893, 8.003], [1.464, 6.22, 5.859], [7.838, 2.764, 4.185], [6.686, 0.308, 4.7], [2.7, 8.256, 2.247], [8.482, 5.451, 5.091], [1.627, 8.905, 4.766], [0.66, 0.527, 7.022], [6.844, 2.912, 1.327], [8.839, 1.323, 9.385], [1.928, 1.903, 5.195], [3.961, 0.385, 4.048], [6.656, 7.299, 6.466], [4.076, 2.99, 3.16]], "O": [[2.965, 4.728, 7.629], [3.857, 4.917, 5.103], [9.139, 7.894, 5.49], [9.015, 5.863, 1.203], [5.432, 0.408, 1.328], [2.769, 9.671, 9.715], [3.061, 6.438, 9.823], [7.969, 3.914, 9.141], [8.304, 8.558, 1.039], [4.659, 2.117, 5.662], [0.386, 6.175, 8.493], [2.933, 1.935, 7.859], [5.396, 5.169, 9.05], [4.216, 7.802, 4.493], [8.125, 1.502, 6.698], [4.832, 9.582, 6.648], [8.252, 0.917, 2.254], [0.916, 0.401, 1.371], [0.805, 8.059, 0.194], [3.891, 6.884, 7.058], [6.771, 3.984, 6.413], [1.379, 4.144, 0.165], [3.936, 2.321, 0.3], [1.507, 5.625, 2.413], [9.497, 3.242, 2.042], [4.329, 5.603, 2.33], [7.27, 7.407, 3.682], [7.788, 6.612, 8.966], [5.647, 8.057, 8.825], [6.21, 1.948, 8.723], [0.636, 3.212, 7.439], [6.14, 4.727, 3.815], [9.415, 0.666, 4.559]], "Si": [[0.933, 0.434, 5.195], [8.946, 0.573, 7.798], [7.504, 2.433, 9.618], [5.174, 0.548, 5.317], [4.529, 4.591, 3.596], [1.862, 9.027, 0.962], [7.765, 7.043, 5.18], [2.942, 5.679, 6.249], [7.989, 1.287, 5.069], [7.291, 4.241, 4.885], [7.172, 7.823, 8.024], [8.114, 2.535, 2.5], [3.093, 8.834, 3.869], [3.474, 1.991, 4.402], [1.616, 2.053, 6.91]], "Y": [[1.871, 2.006, 9.872], [6.753, 9.197, 2.639], [0.697, 8.007, 7.098], [4.989, 3.465, 7.635], [6.877, 5.22, 0.714], [8.977, 4.695, 7.348], [4.74, 0.308, 9.118], [0.459, 6.77, 4.059]]}}, "structure_relaxed_by_dft": {"cubic_cell_side_angstrom": 9.938, "positions_angstrom": {"Al": [[5.036, 2.144, 1.68], [0.338, 4.684, 1.491], [9.131, 0.183, 0.917], [2.914, 6.447, 1.724], [9.19, 7.259, 0.055], [1.87, 5.329, 8.931], [4.501, 6.612, 8.744], [4.99, 7.885, 6.046]], "N": [[8.493, 8.881, 8.032], [1.449, 6.221, 5.856], [7.824, 2.76, 4.187], [6.685, 0.294, 4.692], [2.686, 8.241, 2.252], [8.462, 5.435, 5.085], [1.634, 8.93, 4.747], [0.645, 0.547, 7.034], [6.858, 2.896, 1.319], [8.81, 1.305, 9.392], [1.94, 1.885, 5.209], [3.969, 0.382, 4.019], [6.655, 7.29, 6.469], [4.071, 2.998, 3.165]], "O": [[2.969, 4.745, 7.621], [3.852, 4.917, 5.119], [9.135, 7.871, 5.524], [9.013, 5.859, 1.175], [5.443, 0.421, 1.324], [2.79, 9.677, 9.731], [3.069, 6.419, 9.822], [7.967, 3.894, 9.115], [8.333, 8.557, 1.044], [4.652, 2.102, 5.661], [0.396, 6.198, 8.478], [2.925, 1.974, 7.869], [5.391, 5.165, 9.03], [4.201, 7.79, 4.491], [8.104, 1.487, 6.706], [4.83, 9.574, 6.627], [8.266, 0.918, 2.266], [0.93, 0.405, 1.357], [0.827, 8.052, 0.201], [3.871, 6.913, 7.054], [6.748, 3.989, 6.41], [1.369, 4.147, 0.161], [3.946, 2.334, 0.326], [1.5, 5.63, 2.413], [9.502, 3.251, 2.064], [4.314, 5.622, 2.353], [7.246, 7.413, 3.713], [7.808, 6.597, 8.948], [5.654, 8.038, 8.849], [6.191, 1.962, 8.721], [0.64, 3.249, 7.415], [6.121, 4.734, 3.829], [9.404, 0.652, 4.577]], "Si": [[0.924, 0.436, 5.209], [8.93, 0.568, 7.801], [7.495, 2.421, 9.61], [5.172, 0.544, 5.302], [4.519, 4.6, 3.606], [1.866, 9.025, 0.959], [7.769, 7.022, 5.184], [2.928, 5.692, 6.246], [7.982, 1.281, 5.077], [7.273, 4.234, 4.882], [7.173, 7.81, 8.018], [8.126, 2.53, 2.508], [3.101, 8.836, 3.859], [3.473, 1.985, 4.401], [1.605, 2.064, 6.912]], "Y": [[1.908, 2.022, 9.902], [6.767, 9.192, 2.651], [0.693, 8.015, 7.081], [4.976, 3.461, 7.613], [6.925, 5.192, 0.649], [8.978, 4.721, 7.32], [4.771, 0.296, 9.162], [0.5, 6.832, 4.053]]}}, "run_times": ["a learned potential's quench at 7 K/ps in LAMMPS, 4 melts to a run, 4 runs (400 atoms): 2,864 to 2,956 s each on 4 vCPUs (Intel Xeon).", "a learned potential's quench of 6 small cells in LAMMPS (78 atoms): 371 s on 4 vCPUs (AMD EPYC).", "r²SCAN relaxation, 6 runs (78 to 80 atoms): 16 to 62 s each on 16 vCPUs (AMD EPYC, Intel Xeon).", "r²SCAN single point, 6 runs (78 to 80 atoms): 8 to 15 s each on 16 vCPUs (AMD EPYC, Intel Xeon).", "HSE06 single point, 6 runs (78 to 80 atoms): 12 to 30 s each on 16 vCPUs (AMD EPYC, Intel Xeon)."]}